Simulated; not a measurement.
{"formula": "Cs2NbI4Cl2", "space_group": "I4/mmm", "property": "effective masses", "method": {"name": "r²SCAN+rVV10 without spin–orbit coupling or phonons, as the bare bands' conductivity masses, averaged over each edge's carriers at 300 K", "program": "The DFT code and BoltzTraP2 26.3.1", "known_error": "We have no test on magnets or on bands as narrow as its holes', whose masses depend strongly on the functional, and whose real carriers often hop as small polarons."}, "notes": ["A carrier's mass is the harmonic mean over directions.", "The distance to the next band is the least at one k-point, among the states within 0.1 eV of the edge.", "The masses are averaged over magnetic domains.", "Spin–orbit coupling on its heavy atoms can change the masses markedly.", "The moments are held in their order, which a real crystal may have lost at 300 K. Another order, even of nearly the same energy, can halve or double a heavy mass.", "The remaining notes are on the crystal's structure and ground state.", "Without a U, the gap in r²SCAN+rVV10 of a compound with moments on an open d shell can be several times too narrow.", "r²SCAN+rVV10 can choose the wrong magnetic order, or give one to a crystal that really has none."], "caution": "Some of these results are doubtful; see the notes after them.", "values": {"electron_mass_mₑ": 2.4, "electron_masses_by_direction_mₑ": {"in the ab plane": 2.8, "along c": 2.0}, "electron_density_of_states_mass_mₑ": 3.1, "effective_density_of_conduction_states_at_300_K_per_cm3": 1.3e+20, "distance_to_the_next_conduction_band_of_its_spin_eV": 0.04, "hole_mass_mₑ": 6.2, "hole_masses_by_direction_mₑ": {"in the ab plane": 4.7, "along c": 18}, "hole_density_of_states_mass_mₑ": 4.8, "effective_density_of_valence_states_at_300_K_per_cm3": 2.6e+20, "distance_to_the_next_valence_band_of_its_spin_eV": 0.67}, "structure": {"cell": {"a": 8.246, "c": 10.326}, "sites": [["Cs", "4d", 0, 0.5, 0.25], ["Nb", "2a", 0, 0, 0], ["I", "8h", 0.2443, 0.2443, 0], ["Cl", "4e", 0, 0, 0.2289]], "relaxed_in": "r²SCAN+rVV10", "starting_structure": "a guess, made by putting other elements into another crystal's structure, and relaxing or resizing it with learned potentials"}, "ground_state": {"method": "r²SCAN+rVV10", "program": "dft", "energy_above_hull_meV_per_atom": 1, "magnetic_order": "antiferromagnetic"}, "notes_on_the_results": {"notes": ["The gap of these bands, 0.63 eV, is well under HSE06's, 1.63, so their edges may be other states than the real ones, or have other shapes.", "The magnetic cell is twice as large as the crystal's primitive cell. That folds the bands, so the next band can be the same one, brought from another wavevector."]}, "run_times": {"this_property": ["r²SCAN+rVV10 single point with band energies, 5 runs (18 atoms, 64 k-points, spin-polarised): from 18 s (bands at 18 k-points) to 3.5 min (bands at 320 k-points) on 16 vCPUs, summing to 7.3 min.", "BoltzTraP2, band interpolation and Boltzmann transport (18 atoms, 8 bands, 228 irreducible k-points): 4 s on 4 vCPUs (AMD EPYC).", "Together these used 2.0 vCPU-hours."]}}